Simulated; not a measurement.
{"formula": "NaLa4AuO8", "space_group": "Cmmm", "property": "Bader charges", "method": {"name": "r²SCAN, with Bader's analysis of the density", "program": "our DFT code", "known_error": "In our tests on over 100 crystals, our DFT code's and VASP's mean charges of an element differed by 0.01 e in the median, and by about 0.3 e at most, in perchlorates, where our DFT code's match a calculation with all the electrons."}, "notes": ["Sites are numbered by element in the order of the structure's list, and are given only where an element's atoms differ by 0.05 e or more.", "A Bader charge is not an oxidation state: in a salt it's usually smaller, and in an alloy it also counts how the atoms share the space.", "Our own script averages the atoms' charges, and gives any maximum of the density on a bond between two like atoms of a non-metal or metalloid to those atoms.", "The values leave out spin–orbit coupling.", "The remaining notes are on the crystal's structure and ground state.", "In our tests on compounds of Rh, Ir, Pd, Pt or Au with oxygen or a halogen, the gap in r²SCAN was typically 30 to 50% narrower than HSE06's, which may itself be too wide."], "structure": {"cell": {"a": 5.859, "b": 12.353, "c": 5.86}, "sites": [["Na", "2a", 0, 0, 0], ["La", "4i", 0, 0.3504, 0], ["La", "4j", 0, 0.1508, 0.5], ["Au", "2c", 0.5, 0, 0.5], ["O", "8m", 0.25, 0.25, 0.2483], ["O", "8o", 0.2598, 0, 0.2603]], "relaxed_in": "r²SCAN", "starting_structure": "a guess, made by putting other elements into another crystal's structure, and relaxing or resizing it with learned potentials"}, "values": {"mean_charges_e": {"Na": 0.87, "La": 2.12, "Au": 1.01, "O": -1.29}, "charges_of_unlike_sites_e": {"O1": -1.37, "O2": -1.22}, "mean_basin_volumes_Å3": {"Na": 8.2, "La": 18.5, "Au": 18.1, "O": 14.0}}, "ground_state": {"method": "r²SCAN", "program": "our DFT code", "energy_above_hull_meV_per_atom": 0, "magnetic_order": "none"}, "run_times": {"this_property": ["Our DFT code, r²SCAN single point with Bader charges (14 atoms, 200 k-points): 45 s on 4 vCPUs (Intel Xeon)."]}}